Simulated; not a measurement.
{"formula": "CdIrCl6", "space_group": "C2", "property": "Bader charges", "method": {"name": "r²SCAN+rVV10, with Bader's analysis of the density", "program": "our DFT code", "known_error": "In our tests on over 100 crystals, our DFT code's and VASP's mean charges of an element differed by 0.01 e in the median, and by about 0.3 e at most, in perchlorates, where our DFT code's match a calculation with all the electrons."}, "notes": ["A Bader charge is not an oxidation state: in a salt it's usually smaller, and in an alloy it also counts how the atoms share the space.", "Our own script averages the atoms' charges, and gives any maximum of the density on a bond between two like atoms of a non-metal or metalloid to those atoms.", "Electrons between the atoms, as in an electride, count as an atom's unless the density has a maximum there.", "The values leave out spin–orbit coupling.", "The remaining notes are on the crystal's structure and ground state.", "The ground state's two gaps alone don't show whether spin–orbit coupling has inverted the bands.", "Without a U, r²SCAN+rVV10 can turn an insulating oxide or halide with moments into a metal.", "The magnetic orders were compared without spin–orbit coupling, which is strong on Ir, and can change which is lowest.", "r²SCAN+rVV10 can give a metal moments that are too large, or that the real one lacks, and can choose the wrong order."], "caution": "The crystal's structure or ground state is in some doubt; see the notes after the results.", "structure": {"cell": {"a": 6.331, "b": 11.017, "c": 5.978, "beta": 110.72}, "sites": [["Cd", "2a", 0, 0, 0], ["Ir", "2a", 0, 0.3306, 0], ["Cl", "4c", 0.2229, 0.3292, 0.7652], ["Cl", "4c", 0.2293, 0.1823, 0.2458], ["Cl", "4c", 0.2273, 0.4806, 0.2436]], "relaxed_in": "r²SCAN+rVV10", "starting_structure": "a guess, made by putting other elements into another crystal's structure, and relaxing or resizing it with learned potentials"}, "values": {"mean_charges_e": {"Cd": 1.2, "Ir": 1.23, "Cl": -0.41}, "mean_basin_volumes_Å3": {"Cd": 15.9, "Ir": 14.0, "Cl": 27.5}}, "ground_state": {"method": "r²SCAN+rVV10", "program": "our DFT code", "energy_above_hull_meV_per_atom": 0, "magnetic_order": "ferromagnetic", "kind_of_order_is_decided_in_this_method": false}, "notes_on_the_results": {"notes": ["The remaining notes are on the crystal's structure and ground state.", "The magnetic order is undecided, since the lowest states are too close to rank with confidence.", "Spin–orbit coupling takes the ground state's largest spin moment from 0.48 to 0.33 μB."]}, "run_times": {"this_property": ["Our DFT code, r²SCAN+rVV10 single point with Bader charges (8 atoms, 640 k-points, spin-polarised): 3.2 min on 16 vCPUs (Intel Xeon)."]}}